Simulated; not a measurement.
{"formula": "Sc3CoIr2", "space_group": "P-3m1", "property": "plasma frequency and Fermi velocity", "method": {"name": "r²SCAN", "program": "The DFT code and BoltzTraP2 26.3.1", "known_error": "In our tests on 28 metals, its plasma frequencies missed the measured ones by 13% in the median and were mostly too high, most of all in the magnets Fe and FeSn, at 1.7 and 2.6 times the measured."}, "notes": ["BoltzTraP2 interpolated the bands from 2870 irreducible k-points. The sums over the Fermi surface are at 300 K, without spin–orbit coupling, averaged over magnetic domains. The plasma frequency is Drude's, unscreened. All electrons are taken to have one mean free path λ, which isn't calculated. Correlations that make electrons heavier are left out.", "These are the figures of the magnetic order that is given, and can change much with that order.", "The remaining notes are on the crystal's structure and ground state.", "r²SCAN can give a metal moments that are too large, or that the real one lacks, and can choose the wrong order."], "structure": {"cell": {"a": 4.519, "c": 11.074}, "sites": [["Sc", "2c", 0, 0, 0.2479], ["Sc", "2d", "1/3", "2/3", 0.0828], ["Sc", "2d", "1/3", "2/3", 0.585], ["Co", "2d", "1/3", "2/3", 0.8329], ["Ir", "1a", 0, 0, 0], ["Ir", "1b", 0, 0, 0.5], ["Ir", "2d", "1/3", "2/3", 0.3314]], "relaxed_in": "r²SCAN", "starting_structure": "a guess, made by putting other elements into another crystal's structure, and relaxing or resizing it with learned potentials"}, "values": {"plasma_frequency_eV": 3.44, "rms_fermi_velocity_1e5_m_per_s": 5.28, "resistivity_times_mean_free_path_1e-16_ohm_m2": 23.2, "lowest_plasma_frequency_eV": 3.14, "highest_plasma_frequency_eV": 3.59, "resistivity_times_mean_free_path_along_best_axis_1e-16_ohm_m2": 21.8, "resistivity_times_mean_free_path_along_worst_axis_1e-16_ohm_m2": 26.6}, "ground_state": {"method": "r²SCAN", "program": "dft", "energy_above_hull_meV_per_atom": 0, "magnetic_order": "antiferromagnetic"}, "notes_on_the_results": {"notes": ["The plasma frequency is 3.59 eV in the ab plane and 3.14 along c, with a root mean square of 3.44. On their own k-mesh, these sums have 0.27 states per eV and atom at the Fermi level.", "The resistivity times λ is 21.8 × 10⁻¹⁶ Ω m² in the ab plane and 26.6 along c, with a harmonic mean of 23.2."]}, "run_times": {"this_property": ["r²SCAN single point with band energies, 26 runs (24 atoms, 288 k-points, spin-polarised): from 79 s (bands at 59 k-points) to 3.4 min (bands at 268 k-points) on 16 vCPUs (AMD EPYC), summing to 58 min.", "BoltzTraP2, band interpolation and Boltzmann transport, 5 runs (24 atoms, 14 bands): from 4 s (59 irreducible k-points) to 49 s (2,870 irreducible k-points) on 4 vCPUs (AMD EPYC), summing to 72 s.", "Together these used 15 vCPU-hours."]}}